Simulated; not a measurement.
{"formula": "Zr5CoBi3", "space_group": "P6_3/mcm", "property": "magnetic ground state among collinear orders", "method": {"name": "r²SCAN", "program": "dft", "known_error": "On metals of V to Ni other than oxides and halides in our tests, it told rightly whether a magnet has a net moment or is an antiferromagnet in 82 of 96, made strong magnets' net moments 14% too large on average, and gave moments to 13 of 22 that have no magnetic order. Its competing phases and elements may have used any of our builds. Put on one zero, their energies agreed within 0.13 meV per atom in nine of ten, but about one magnetic run in fifty ended in another state."}, "notes": ["The moments are spins alone, and a site's is that within a sphere whose radius is about 0.4 of its atom's shortest bond.", "A label such as Zr2 counts that element's sites, in the structure's order.", "The values with spin–orbit coupling rest on a further run, with no atom moved and the spins started along c. All the others leave it out.", "Plain r²SCAN's moments in the antiferromagnetic metals that we tested were about right where the measured ones are large, but 1 to 2 μB too high where those are about 2 μB or less. Plain r²SCAN also gives moments, small or large, to many metals that have no magnetic order."], "caution": "Some of these results are doubtful; see the notes after them.", "structure": {"cell": {"a": 8.796, "c": 5.89}, "sites": [["Zr", "4d", "1/3", "2/3", 0], ["Zr", "6g", 0.2442, 0, 0.25], ["Co", "2b", 0, 0, 0], ["Bi", "6g", 0.6074, 0, 0.25]], "relaxed_in": "r²SCAN", "starting_structure": "a guess, made by putting other elements into another crystal's structure, and relaxing or resizing it with learned potentials"}, "values": {"magnetic_order": "antiferromagnetic", "kind_of_order_is_decided_in_this_method": false, "net_moment_μB_per_formula_unit": 0.0, "site_moments_μB": {"Zr2": [0.09, -0.09, 0.06, -0.06], "Co": [1.26, -1.26]}, "with_spin_orbit": {"sizes_of_spin_moments_μB": {"Co": 1.16}}, "without_it_on_the_same_k_points": {"sizes_of_spin_moments_μB": {"Co": 1.18}}, "list_of_orders": [{"order": "the ground state's order (spins opposed in none of the Co–Co pairs at 2.94 Å and 2/3 at 8.80 Å)", "energy_meV_per_magnetic_atom": -4.1}, {"order": "parallel spins", "energy_meV_per_magnetic_atom": 0}, {"order": "spins opposed in all of the Co–Co pairs at 2.94 Å and none at 8.80 Å", "energy_meV_per_magnetic_atom": 18.6}, {"order": "spins opposed in half of the Co–Co pairs at 2.94 Å and none at 8.80 Å", "energy_meV_per_magnetic_atom": 23}]}, "ground_state": {"method": "r²SCAN", "program": "dft", "energy_above_hull_meV_per_atom": 0}, "notes_on_the_results": {"notes": ["By their coarse meshes of k-points, the list's energies can be several meV off.", "The magnetic order is undecided, since the lowest states are too close to rank with confidence. One of them has a net moment of 1.0 μB per formula unit, and the values are for another. Spins are parallel out to 5.89 Å, and opposed in 2/3 of the Co–Co pairs at 8.80 Å and in none at 8.83 Å. The spins form alternating (100) layers, 7.6 Å apart.", "This is the lowest state found from seven collinear starts. The list's distances and energies, per Co, are from rougher runs with fewer k-points, on the structure relaxed from parallel spins. With the full k-points, and relaxed only where that promised a gain, this state lies 3.4 meV per Co below parallel spins. Relaxing this order promised next to no gain, so its structure is the one to which the parallel start relaxed. The list leaves out further states, from +25 up."]}}